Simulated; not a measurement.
{"series": "Thermal ALD on Mo(110) from MoO2F2", "what_changes": "the co-reactant", "about": "These values are gathered from the members' own records, and the series may have further members that aren't given here. A pair of members is compared in the methods that have both. The methods disagree on it if two put it in opposite orders, each by more than any stated margin, and it's otherwise too close to tell if one is within that margin. Signs are counted likewise. A percentage is null where the mean size is within the margin. Agreement between methods doesn't show that they're right.", "quantities": [{"quantity": "the lowest temperature at which the film grows, limited or not, in K", "methods_and_checks": ["Our own mean-field simulations of thermal ALD on one face of the film, every 25 °C from 50 to 650 °C, with rate constants from plane-wave DFT: rev-vdW-DF2's structures and vibrations, and each functional's single points. Doses are 10 Pa of the precursor for 2 s and 100 Pa of each co-reactant for 10 s. optB88-vdW is close kin to rev-vdW-DF2, and RPBE has no dispersion, which can give a molecule a false barrier to landing. The model has only the film's own surface and buries free carbon only where a quantity says so, so it can miss the decomposition that ends a real window. It assumes that by-products never return, so that an uphill cycle can run, that a dose of Si or B limits itself, and that just one layer of a compound film can react in a cycle, and mixes freely. It also assumes that H and a co-reactant's own species don't crowd the precursor's, though in DFT's layers they do. Many windows rest on that, so a note gives rev-vdW-DF2's value with shared crowding where it differs. Each cycle has its own list of steps, whose choice can change a carbon-bearing precursor's growth hundreds of times, and decide whether there is any. A full layer can jam, since a step's products need their whole size in it, which can give a false lack of growth. Growth can be very sensitive to those sizes: making one residue 7% smaller cut one cycle's a hundredfold, and giving fragments that differ only in H their own sizes, in place of one, moved some onsets by over 200 K, in several functionals alike. Growth counts as the film's where it's near its composition, the precursor doesn't go on depositing with its residues, and no one foreign solid stays favoured, with over one atom a nm² of its foreign elements on the face, through all the doses (in unlimited growth, the precursor's) of the last cycle, or of most of the last ones where they swing. One usually is after some dose, so a real film may be impure. Growth doesn't count as self-limited where a longer dose of the precursor, or of a co-reactant with Al or Zn, was found to raise the deposit steeply, to several layers. All four functionals put every checked deposition from a halide, a carbonyl or RuO4 too far uphill, by about half of its enthalpy's mean size, so a lack of growth, or etching, may be false even where they agree. This model missed our pass mark against published processes (70% of each outcome right, and temperatures within 50 K, better than guessing their median and 75% in order). So did an earlier version, whose cases guided its changes. It ran at its own doses, on flat faces, and is fitted to no case, but wasn't built blind to any. Growth counted, self-limited or not, at any temperature that the paper tried, unless one foreign solid stayed favoured. The figures are rev-vdW-DF2's. Its new cases are too few for a pass. Of 6 processes that grew the metal, it grew it in 3, but all of those are just old cases with one more dose. In 6 that grew an oxide or a nitride, it grew no metal, but nothing else either. For 7 precursors, its temperatures of decomposition were a mean 219 K from the published ones (42% of the absolute temperature; +162 K with its sign), or 120 K (23%; +40 K) if their carbon can become graphite, against 85 K for guessing their median. Many of the published ones are only upper bounds, and one is disputed. On the old cases, which are no test of the changes, it grew the metal in 19 of the 24 that did (RPBE in 4, and rev-vdW-DF2 in 2 if every adsorbate crowds every other), and wrongly in 3 of the 11 that didn't. It was off by 78 K (16%; +58 K) in 18 lowest reported temperatures of growth, against 47 K for guessing, and by 267 K (50%; +255 K) in 8 of decomposition, or 126 K (24%; +37 K) with graphite, against 86 K. Temperatures outside 50 to 650 °C count as those ends, and without graphite 9 of the 15 precursors didn't decompose below 650 °C. Most of the processes that grew the metal burn the ligands of Ru, Rh or Ir, and none confirms the model's growth from a chloride, or of a silicide or an aluminide. The model also missed our pass mark on published processes for Co, Cu, Ni, Pt, W and four nitrides, with no silicide or aluminide among them. They were listed beforehand, but the model was then changed after runs on closely related cycles, and a few weren't calculated. In rev-vdW-DF2 it grew the metal in 13 of 15 that did (7 if every adsorbate crowds every other, and 4 in RPBE), though two of those were only a Cu precursor's own decomposition. The count stayed at 13 until more of nitrogen's steps were added, which made it 14, but that came after these results had been seen, so the gain is no test. It grew the metal in just 2 of 12 more that had been set aside as poorer tests. It grew a conducting nitride in 2 of 10 that did, and only from 450 °C. Of 28 that gave an oxide, another nitride or nothing, it wrongly grew the conductor in 11 (4 with that crowding), and nothing in 14. With O₂ or O₃ as the only co-reactant, all 12 processes of Co, Cu, Ni and W really gave oxides, but it gave the metal in 7. It was off by a mean 122 K (23% of the absolute temperature; +89 K with its sign) in 11 lowest reported temperatures of growth, most of all on the nitrides, against 79 K for guessing their median. In 11 temperatures of decomposition, many only bounds and none on Cu or Ni, it was off by 264 K (51%; +264 K), or 135 K (26%; +84 K) with graphite, against 66 K. Those figures count as 650 °C the 2 that didn't grow below that, and the 7 that didn't decompose (1 with graphite)."], "members": [{"member": "(CH3)2NNH2", "note": "None up to 923 K in rev-vdW-DF2, r²SCAN+rVV10, optB88-vdW and RPBE. Near or below the simulated amounts of O*, DFT's layers rebuild the face or react, so their saturation is unsure, and a real face may go on reacting."}, {"member": "(CH3)3CNH2", "note": "None up to 923 K in rev-vdW-DF2, r²SCAN+rVV10, optB88-vdW and RPBE. Near or below the simulated amounts of O*, DFT's layers rebuild the face or react, so their saturation is unsure, and a real face may go on reacting."}, {"member": "Al(CH3)3", "note": "None up to 923 K in r²SCAN+rVV10 and optB88-vdW. With shared crowding, none. The cycles already deposit from 773 K in rev-vdW-DF2 (solid C), 748 K in r²SCAN+rVV10 (solid Al2O3), 698 K in optB88-vdW (solid Al2O3) and 748 K in RPBE (solid Al2O3), and only the favouring of that solid keeps this from counting. How much of it would form wasn't calculated. AlF or AlF3 or MoO2F leaves as fast as its vapour pressure in the model allows at 475 to 575 °C in rev-vdW-DF2; 425 to 475 and 525 to 625 °C in r²SCAN+rVV10; 500 to 575 °C in optB88-vdW. That rate is an upper bound, and the pressure can be several powers of ten off, so any etching, onset or end of growth there is unsure. Near or below the simulated amounts of O*, DFT's layers rebuild the face or react, so their saturation is unsure, and a real face may go on reacting.", "RPBE": 873.0}, {"member": "AlH3(N(CH3)3)", "note": "None up to 923 K in rev-vdW-DF2, r²SCAN+rVV10, optB88-vdW and RPBE. AlF or MoO2F leaves as fast as its vapour pressure in the model allows at 475 to 550 °C in rev-vdW-DF2; 525 to 650 °C in r²SCAN+rVV10; 250 and 500 to 575 °C in optB88-vdW. That rate is an upper bound, and the pressure can be several powers of ten off, so any etching, onset or end of growth there is unsure. Near or below the simulated amounts of O*, DFT's layers rebuild the face or react, so their saturation is unsure, and a real face may go on reacting."}, {"member": "B2H6", "note": "None up to 923 K in rev-vdW-DF2, r²SCAN+rVV10, optB88-vdW and RPBE. Near or below the simulated amounts of O*, DFT's layers rebuild the face or react, so their saturation is unsure, and a real face may go on reacting."}, {"member": "CH3CH(CH3)OH", "note": "None up to 923 K in rev-vdW-DF2, r²SCAN+rVV10, optB88-vdW and RPBE. Near or below the simulated amounts of O*, DFT's layers rebuild the face or react, so their saturation is unsure, and a real face may go on reacting."}, {"member": "CH3CH2I and then H2", "note": "None up to 923 K in RPBE. With shared crowding, none. At 575 °C, in most or all of the last cycles, rev-vdW-DF2 favours solid MoO2 after MoO2F2, by 0.15 eV an atom. The model keeps such atoms on top, for another dose to remove, so a real film may be less pure, or that solid. At 575 °C in rev-vdW-DF2; 650 °C in r²SCAN+rVV10 the cycles don't settle, but swing, and their mean is given. Such swings need the model's uniform layer, and may not be real. Near or below the simulated amounts of O*, DFT's layers rebuild the face or react, so their saturation is unsure, and a real face may go on reacting.", "r²SCAN+rVV10": 923.0, "optB88-vdW": 898.0}, {"member": "CH3CH2OH", "note": "None up to 923 K in r²SCAN+rVV10, optB88-vdW and RPBE. With shared crowding, none. At 650 °C rev-vdW-DF2 favours solid MoO2 after MoO2F2, by 0.21 eV an atom; and C after CH3CH2OH, by 0.46 eV an atom. The model keeps such atoms on top, for another dose to remove, so a real film may be less pure, or that solid. Near or below the simulated amounts of O*, DFT's layers rebuild the face or react, so their saturation is unsure, and a real face may go on reacting.", "rev-vdW-DF2": 923.0}, {"member": "CH3OH", "note": "None up to 923 K in rev-vdW-DF2, r²SCAN+rVV10, optB88-vdW and RPBE. Near or below the simulated amounts of O*, DFT's layers rebuild the face or react, so their saturation is unsure, and a real face may go on reacting."}, {"member": "CO", "note": "None up to 923 K in RPBE. The cycles already deposit from 723 K in rev-vdW-DF2 (solid C) and 723 K in optB88-vdW (solid C), and only the favouring of that solid keeps this from counting. How much of it would form wasn't calculated. MoO2F or MoOF2 leaves as fast as its vapour pressure in the model allows at 450 to 475 and 550 °C in r²SCAN+rVV10. That rate is an upper bound, and the pressure can be several powers of ten off, so any etching, onset or end of growth there is unsure. Near or below the simulated amounts of O*, DFT's layers rebuild the face or react, so their saturation is unsure, and a real face may go on reacting.", "rev-vdW-DF2": 798.0, "optB88-vdW": 748.0}, {"member": "H2", "note": "None up to 923 K in rev-vdW-DF2, r²SCAN+rVV10, optB88-vdW and RPBE. Near or below the simulated amounts of O*, DFT's layers rebuild the face or react, so their saturation is unsure, and a real face may go on reacting."}, {"member": "H2O", "note": "None up to 923 K in rev-vdW-DF2, r²SCAN+rVV10, optB88-vdW and RPBE. Near or below the simulated amounts of O*, DFT's layers rebuild the face or react, so their saturation is unsure, and a real face may go on reacting."}, {"member": "HCHO", "note": "None up to 923 K in rev-vdW-DF2, r²SCAN+rVV10, optB88-vdW and RPBE. Near or below the simulated amounts of O*, DFT's layers rebuild the face or react, so their saturation is unsure, and a real face may go on reacting."}, {"member": "HCOOH", "note": "None up to 923 K in rev-vdW-DF2, r²SCAN+rVV10, optB88-vdW and RPBE. The cycles already deposit from 373 K in optB88-vdW (solid C), and only the favouring of that solid keeps this from counting. How much of it would form wasn't calculated. At 125 °C in r²SCAN+rVV10 the cycles don't settle, but swing, and their mean is given. Such swings need the model's uniform layer, and may not be real. Near or below the simulated amounts of O*, DFT's layers rebuild the face or react, so their saturation is unsure, and a real face may go on reacting."}, {"member": "HI and then H2", "note": "None up to 923 K in rev-vdW-DF2, r²SCAN+rVV10, optB88-vdW and RPBE. Up to 400 °C the film is etched as MoO2I2 in only some functionals (300 to 400 °C in RPBE), so that may be their error. Near or below the simulated amounts of O*, DFT's layers rebuild the face or react, so their saturation is unsure, and a real face may go on reacting."}, {"member": "N2H4", "note": "None up to 923 K in rev-vdW-DF2, r²SCAN+rVV10, optB88-vdW and RPBE. Near or below the simulated amounts of NH*, N* and O*, DFT's layers rebuild the face or react, so their saturation is unsure, and a real face may go on reacting."}, {"member": "NH3", "note": "None up to 923 K in rev-vdW-DF2, r²SCAN+rVV10, optB88-vdW and RPBE. Near or below the simulated amounts of O*, DFT's layers rebuild the face or react, so their saturation is unsure, and a real face may go on reacting."}, {"member": "NH3 and then H2", "note": "None up to 923 K in rev-vdW-DF2, r²SCAN+rVV10, optB88-vdW and RPBE. Near or below the simulated amounts of O*, DFT's layers rebuild the face or react, so their saturation is unsure, and a real face may go on reacting."}, {"member": "Si2H6", "note": "None up to 923 K in rev-vdW-DF2, r²SCAN+rVV10 and optB88-vdW. How much of it would form wasn't calculated. MoO2F or SiO leaves as fast as its vapour pressure in the model allows at 475 to 650 °C in rev-vdW-DF2; 525 to 625 °C in r²SCAN+rVV10; 500 to 650 °C in optB88-vdW; 425 to 525 °C in RPBE. That rate is an upper bound, and the pressure can be several powers of ten off, so any etching, onset or end of growth there is unsure. Near or below the simulated amounts of O*, DFT's layers rebuild the face or react, so their saturation is unsure, and a real face may go on reacting.", "RPBE": 798.0}, {"member": "SiH(CH3)3", "note": "None up to 923 K in r²SCAN+rVV10. With shared crowding, none. How much of it would form wasn't calculated. MoO2F or SiO leaves as fast as its vapour pressure in the model allows at 475 to 625 °C in rev-vdW-DF2; 525 to 575 °C in r²SCAN+rVV10; 500 to 650 °C in optB88-vdW; 425 to 475 °C in RPBE. That rate is an upper bound, and the pressure can be several powers of ten off, so any etching, onset or end of growth there is unsure. Near or below the simulated amounts of C* and O*, DFT's layers rebuild the face or react, so their saturation is unsure, and a real face may go on reacting.", "rev-vdW-DF2": 898.0, "optB88-vdW": 898.0, "RPBE": 898.0}, {"member": "SiH4", "note": "None up to 923 K in rev-vdW-DF2, r²SCAN+rVV10 and optB88-vdW. The cycles already deposit from 748 K in RPBE (solid SiO2), and only the favouring of that solid keeps this from counting. How much of it would form wasn't calculated. MoO2F or SiO leaves as fast as its vapour pressure in the model allows at 525 to 550 °C in rev-vdW-DF2; 550 to 575 °C in optB88-vdW; 475 and 525 °C in RPBE. That rate is an upper bound, and the pressure can be several powers of ten off, so any etching, onset or end of growth there is unsure. Near or below the simulated amounts of O*, DFT's layers rebuild the face or react, so their saturation is unsure, and a real face may go on reacting.", "RPBE": 798.0}, {"member": "Zn(C2H5)2", "note": "None up to 923 K in rev-vdW-DF2 and r²SCAN+rVV10. How much of it would form wasn't calculated. Zn leaves as fast as its vapour pressure in the model allows at 50 °C in rev-vdW-DF2; 200 °C in r²SCAN+rVV10. That rate is an upper bound, and the pressure can be several powers of ten off, so any etching, onset or end of growth there is unsure. Near or below the simulated amounts of O*, DFT's layers rebuild the face or react, so their saturation is unsure, and a real face may go on reacting.", "RPBE": 873.0}, {"member": "chd", "note": "None up to 923 K in rev-vdW-DF2, r²SCAN+rVV10, optB88-vdW and RPBE. Near or below the simulated amounts of O*, DFT's layers rebuild the face or react, so their saturation is unsure, and a real face may go on reacting."}]}, {"quantity": "the width of the film's window of self-limited growth up to 400 °C, in K (25 for each temperature in it)", "methods_and_checks": ["Our own mean-field simulations of thermal ALD on one face of the film, every 25 °C from 50 to 650 °C, with rate constants from plane-wave DFT: rev-vdW-DF2's structures and vibrations, and each functional's single points. Doses are 10 Pa of the precursor for 2 s and 100 Pa of each co-reactant for 10 s. optB88-vdW is close kin to rev-vdW-DF2, and RPBE has no dispersion, which can give a molecule a false barrier to landing. The model has only the film's own surface and buries free carbon only where a quantity says so, so it can miss the decomposition that ends a real window. It assumes that by-products never return, so that an uphill cycle can run, that a dose of Si or B limits itself, and that just one layer of a compound film can react in a cycle, and mixes freely. It also assumes that H and a co-reactant's own species don't crowd the precursor's, though in DFT's layers they do. Many windows rest on that, so a note gives rev-vdW-DF2's value with shared crowding where it differs. Each cycle has its own list of steps, whose choice can change a carbon-bearing precursor's growth hundreds of times, and decide whether there is any. A full layer can jam, since a step's products need their whole size in it, which can give a false lack of growth. Growth can be very sensitive to those sizes: making one residue 7% smaller cut one cycle's a hundredfold, and giving fragments that differ only in H their own sizes, in place of one, moved some onsets by over 200 K, in several functionals alike. Growth counts as the film's where it's near its composition, the precursor doesn't go on depositing with its residues, and no one foreign solid stays favoured, with over one atom a nm² of its foreign elements on the face, through all the doses (in unlimited growth, the precursor's) of the last cycle, or of most of the last ones where they swing. One usually is after some dose, so a real film may be impure. Growth doesn't count as self-limited where a longer dose of the precursor, or of a co-reactant with Al or Zn, was found to raise the deposit steeply, to several layers. All four functionals put every checked deposition from a halide, a carbonyl or RuO4 too far uphill, by about half of its enthalpy's mean size, so a lack of growth, or etching, may be false even where they agree. This model missed our pass mark against published processes (70% of each outcome right, and temperatures within 50 K, better than guessing their median and 75% in order). So did an earlier version, whose cases guided its changes. It ran at its own doses, on flat faces, and is fitted to no case, but wasn't built blind to any. Growth counted, self-limited or not, at any temperature that the paper tried, unless one foreign solid stayed favoured. The figures are rev-vdW-DF2's. Its new cases are too few for a pass. Of 6 processes that grew the metal, it grew it in 3, but all of those are just old cases with one more dose. In 6 that grew an oxide or a nitride, it grew no metal, but nothing else either. For 7 precursors, its temperatures of decomposition were a mean 219 K from the published ones (42% of the absolute temperature; +162 K with its sign), or 120 K (23%; +40 K) if their carbon can become graphite, against 85 K for guessing their median. Many of the published ones are only upper bounds, and one is disputed. On the old cases, which are no test of the changes, it grew the metal in 19 of the 24 that did (RPBE in 4, and rev-vdW-DF2 in 2 if every adsorbate crowds every other), and wrongly in 3 of the 11 that didn't. It was off by 78 K (16%; +58 K) in 18 lowest reported temperatures of growth, against 47 K for guessing, and by 267 K (50%; +255 K) in 8 of decomposition, or 126 K (24%; +37 K) with graphite, against 86 K. Temperatures outside 50 to 650 °C count as those ends, and without graphite 9 of the 15 precursors didn't decompose below 650 °C. Most of the processes that grew the metal burn the ligands of Ru, Rh or Ir, and none confirms the model's growth from a chloride, or of a silicide or an aluminide. The model also missed our pass mark on published processes for Co, Cu, Ni, Pt, W and four nitrides, with no silicide or aluminide among them. They were listed beforehand, but the model was then changed after runs on closely related cycles, and a few weren't calculated. In rev-vdW-DF2 it grew the metal in 13 of 15 that did (7 if every adsorbate crowds every other, and 4 in RPBE), though two of those were only a Cu precursor's own decomposition. The count stayed at 13 until more of nitrogen's steps were added, which made it 14, but that came after these results had been seen, so the gain is no test. It grew the metal in just 2 of 12 more that had been set aside as poorer tests. It grew a conducting nitride in 2 of 10 that did, and only from 450 °C. Of 28 that gave an oxide, another nitride or nothing, it wrongly grew the conductor in 11 (4 with that crowding), and nothing in 14. With O₂ or O₃ as the only co-reactant, all 12 processes of Co, Cu, Ni and W really gave oxides, but it gave the metal in 7. It was off by a mean 122 K (23% of the absolute temperature; +89 K with its sign) in 11 lowest reported temperatures of growth, most of all on the nitrides, against 79 K for guessing their median. In 11 temperatures of decomposition, many only bounds and none on Cu or Ni, it was off by 264 K (51%; +264 K), or 135 K (26%; +84 K) with graphite, against 66 K. Those figures count as 650 °C the 2 that didn't grow below that, and the 7 that didn't decompose (1 with graphite)."], "members": [{"member": "(CH3)2NNH2", "note": "Near or below the simulated amounts of O*, DFT's layers rebuild the face or react, so their saturation is unsure, and a real face may go on reacting.", "rev-vdW-DF2": 0.0, "r²SCAN+rVV10": 0.0, "optB88-vdW": 0.0, "RPBE": 0.0}, {"member": "(CH3)3CNH2", "note": "Near or below the simulated amounts of O*, DFT's layers rebuild the face or react, so their saturation is unsure, and a real face may go on reacting.", "rev-vdW-DF2": 0.0, "r²SCAN+rVV10": 0.0, "optB88-vdW": 0.0, "RPBE": 0.0}, {"member": "Al(CH3)3", "note": "AlF or AlF3 or MoO2F leaves as fast as its vapour pressure in the model allows at 475 to 575 °C in rev-vdW-DF2; 425 to 475 and 525 to 625 °C in r²SCAN+rVV10; 500 to 575 °C in optB88-vdW. That rate is an upper bound, and the pressure can be several powers of ten off, so any etching, onset or end of growth there is unsure. Near or below the simulated amounts of O*, DFT's layers rebuild the face or react, so their saturation is unsure, and a real face may go on reacting.", "rev-vdW-DF2": 0.0, "r²SCAN+rVV10": 0.0, "optB88-vdW": 0.0, "RPBE": 0.0}, {"member": "AlH3(N(CH3)3)", "note": "AlF or MoO2F leaves as fast as its vapour pressure in the model allows at 475 to 550 °C in rev-vdW-DF2; 525 to 650 °C in r²SCAN+rVV10; 250 and 500 to 575 °C in optB88-vdW. That rate is an upper bound, and the pressure can be several powers of ten off, so any etching, onset or end of growth there is unsure. Near or below the simulated amounts of O*, DFT's layers rebuild the face or react, so their saturation is unsure, and a real face may go on reacting.", "rev-vdW-DF2": 0.0, "r²SCAN+rVV10": 0.0, "optB88-vdW": 0.0, "RPBE": 0.0}, {"member": "B2H6", "note": "Near or below the simulated amounts of O*, DFT's layers rebuild the face or react, so their saturation is unsure, and a real face may go on reacting.", "rev-vdW-DF2": 0.0, "r²SCAN+rVV10": 0.0, "optB88-vdW": 0.0, "RPBE": 0.0}, {"member": "CH3CH(CH3)OH", "note": "Near or below the simulated amounts of O*, DFT's layers rebuild the face or react, so their saturation is unsure, and a real face may go on reacting.", "rev-vdW-DF2": 0.0, "r²SCAN+rVV10": 0.0, "optB88-vdW": 0.0, "RPBE": 0.0}, {"member": "CH3CH2I and then H2", "note": "At 575 °C in rev-vdW-DF2; 650 °C in r²SCAN+rVV10 the cycles don't settle, but swing, and their mean is given. Such swings need the model's uniform layer, and may not be real. Near or below the simulated amounts of O*, DFT's layers rebuild the face or react, so their saturation is unsure, and a real face may go on reacting.", "rev-vdW-DF2": 0.0, "r²SCAN+rVV10": 0.0, "optB88-vdW": 0.0, "RPBE": 0.0}, {"member": "CH3CH2OH", "note": "Near or below the simulated amounts of O*, DFT's layers rebuild the face or react, so their saturation is unsure, and a real face may go on reacting.", "rev-vdW-DF2": 0.0, "r²SCAN+rVV10": 0.0, "optB88-vdW": 0.0, "RPBE": 0.0}, {"member": "CH3OH", "note": "Near or below the simulated amounts of O*, DFT's layers rebuild the face or react, so their saturation is unsure, and a real face may go on reacting.", "rev-vdW-DF2": 0.0, "r²SCAN+rVV10": 0.0, "optB88-vdW": 0.0, "RPBE": 0.0}, {"member": "CO", "note": "MoO2F or MoOF2 leaves as fast as its vapour pressure in the model allows at 450 to 475 and 550 °C in r²SCAN+rVV10. That rate is an upper bound, and the pressure can be several powers of ten off, so any etching, onset or end of growth there is unsure. Near or below the simulated amounts of O*, DFT's layers rebuild the face or react, so their saturation is unsure, and a real face may go on reacting.", "rev-vdW-DF2": 0.0, "r²SCAN+rVV10": 0.0, "optB88-vdW": 0.0, "RPBE": 0.0}, {"member": "H2", "note": "Near or below the simulated amounts of O*, DFT's layers rebuild the face or react, so their saturation is unsure, and a real face may go on reacting.", "rev-vdW-DF2": 0.0, "r²SCAN+rVV10": 0.0, "optB88-vdW": 0.0, "RPBE": 0.0}, {"member": "H2O", "note": "Near or below the simulated amounts of O*, DFT's layers rebuild the face or react, so their saturation is unsure, and a real face may go on reacting.", "rev-vdW-DF2": 0.0, "r²SCAN+rVV10": 0.0, "optB88-vdW": 0.0, "RPBE": 0.0}, {"member": "HCHO", "note": "Near or below the simulated amounts of O*, DFT's layers rebuild the face or react, so their saturation is unsure, and a real face may go on reacting.", "rev-vdW-DF2": 0.0, "r²SCAN+rVV10": 0.0, "optB88-vdW": 0.0, "RPBE": 0.0}, {"member": "HCOOH", "note": "At 125 °C in r²SCAN+rVV10 the cycles don't settle, but swing, and their mean is given. Such swings need the model's uniform layer, and may not be real. Near or below the simulated amounts of O*, DFT's layers rebuild the face or react, so their saturation is unsure, and a real face may go on reacting.", "rev-vdW-DF2": 0.0, "r²SCAN+rVV10": 0.0, "optB88-vdW": 0.0, "RPBE": 0.0}, {"member": "HI and then H2", "note": "Up to 400 °C the film is etched as MoO2I2 in only some functionals (300 to 400 °C in RPBE), so that may be their error. Near or below the simulated amounts of O*, DFT's layers rebuild the face or react, so their saturation is unsure, and a real face may go on reacting.", "rev-vdW-DF2": 0.0, "r²SCAN+rVV10": 0.0, "optB88-vdW": 0.0, "RPBE": 0.0}, {"member": "N2H4", "note": "Near or below the simulated amounts of NH*, N* and O*, DFT's layers rebuild the face or react, so their saturation is unsure, and a real face may go on reacting.", "rev-vdW-DF2": 0.0, "r²SCAN+rVV10": 0.0, "optB88-vdW": 0.0, "RPBE": 0.0}, {"member": "NH3", "note": "Near or below the simulated amounts of O*, DFT's layers rebuild the face or react, so their saturation is unsure, and a real face may go on reacting.", "rev-vdW-DF2": 0.0, "r²SCAN+rVV10": 0.0, "optB88-vdW": 0.0, "RPBE": 0.0}, {"member": "NH3 and then H2", "note": "Near or below the simulated amounts of O*, DFT's layers rebuild the face or react, so their saturation is unsure, and a real face may go on reacting.", "rev-vdW-DF2": 0.0, "r²SCAN+rVV10": 0.0, "optB88-vdW": 0.0, "RPBE": 0.0}, {"member": "Si2H6", "note": "MoO2F or SiO leaves as fast as its vapour pressure in the model allows at 475 to 650 °C in rev-vdW-DF2; 525 to 625 °C in r²SCAN+rVV10; 500 to 650 °C in optB88-vdW; 425 to 525 °C in RPBE. That rate is an upper bound, and the pressure can be several powers of ten off, so any etching, onset or end of growth there is unsure. Near or below the simulated amounts of O*, DFT's layers rebuild the face or react, so their saturation is unsure, and a real face may go on reacting.", "rev-vdW-DF2": 0.0, "r²SCAN+rVV10": 0.0, "optB88-vdW": 0.0, "RPBE": 0.0}, {"member": "SiH(CH3)3", "note": "MoO2F or SiO leaves as fast as its vapour pressure in the model allows at 475 to 625 °C in rev-vdW-DF2; 525 to 575 °C in r²SCAN+rVV10; 500 to 650 °C in optB88-vdW; 425 to 475 °C in RPBE. That rate is an upper bound, and the pressure can be several powers of ten off, so any etching, onset or end of growth there is unsure. Near or below the simulated amounts of C* and O*, DFT's layers rebuild the face or react, so their saturation is unsure, and a real face may go on reacting.", "rev-vdW-DF2": 0.0, "r²SCAN+rVV10": 0.0, "optB88-vdW": 0.0, "RPBE": 0.0}, {"member": "SiH4", "note": "MoO2F or SiO leaves as fast as its vapour pressure in the model allows at 525 to 550 °C in rev-vdW-DF2; 550 to 575 °C in optB88-vdW; 475 and 525 °C in RPBE. That rate is an upper bound, and the pressure can be several powers of ten off, so any etching, onset or end of growth there is unsure. Near or below the simulated amounts of O*, DFT's layers rebuild the face or react, so their saturation is unsure, and a real face may go on reacting.", "rev-vdW-DF2": 0.0, "r²SCAN+rVV10": 0.0, "optB88-vdW": 0.0, "RPBE": 0.0}, {"member": "Zn(C2H5)2", "note": "Zn leaves as fast as its vapour pressure in the model allows at 50 °C in rev-vdW-DF2; 200 °C in r²SCAN+rVV10. That rate is an upper bound, and the pressure can be several powers of ten off, so any etching, onset or end of growth there is unsure. Near or below the simulated amounts of O*, DFT's layers rebuild the face or react, so their saturation is unsure, and a real face may go on reacting.", "rev-vdW-DF2": 0.0, "r²SCAN+rVV10": 0.0, "optB88-vdW": 0.0, "RPBE": 0.0}, {"member": "chd", "note": "Near or below the simulated amounts of O*, DFT's layers rebuild the face or react, so their saturation is unsure, and a real face may go on reacting.", "rev-vdW-DF2": 0.0, "r²SCAN+rVV10": 0.0, "optB88-vdW": 0.0, "RPBE": 0.0}], "agreement": {"margin": 25.0, "all methods but RPBE": {"on_each_member's_sign": {"agree": 0, "disagree": 0, "too_close_to_tell": 23}, "on_each_pair's_order": {"agree": 0, "disagree": 0, "too_close_to_tell": 253}}, "all methods": {"on_each_member's_sign": {"agree": 0, "disagree": 0, "too_close_to_tell": 23}, "on_each_pair's_order": {"agree": 0, "disagree": 0, "too_close_to_tell": 253}}, "r²SCAN+rVV10 against rev-vdW-DF2": {"on_each_member's_sign": {"agree": 0, "disagree": 0, "too_close_to_tell": 23}, "on_each_pair's_order": {"agree": 0, "disagree": 0, "too_close_to_tell": 253}, "mean_difference": 0.0, "mean_absolute_difference_as_percent_of_the_mean_size": null, "mean_absolute_difference_in_changes_between_members_as_percent_of_their_mean_size": null}, "optB88-vdW against rev-vdW-DF2": {"on_each_member's_sign": {"agree": 0, "disagree": 0, "too_close_to_tell": 23}, "on_each_pair's_order": {"agree": 0, "disagree": 0, "too_close_to_tell": 253}, "mean_difference": 0.0, "mean_absolute_difference_as_percent_of_the_mean_size": null, "mean_absolute_difference_in_changes_between_members_as_percent_of_their_mean_size": null}, "RPBE against rev-vdW-DF2": {"on_each_member's_sign": {"agree": 0, "disagree": 0, "too_close_to_tell": 23}, "on_each_pair's_order": {"agree": 0, "disagree": 0, "too_close_to_tell": 253}, "mean_difference": 0.0, "mean_absolute_difference_as_percent_of_the_mean_size": null, "mean_absolute_difference_in_changes_between_members_as_percent_of_their_mean_size": null}}}]}